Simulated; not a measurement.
{"material": "Ni2Ga3", "structure_type": "space group P-3m1", "space_group": "P-3m1 (164)", "method": "Plane-wave PAW DFT, on a perfect, fully ordered crystal. r²SCAN, PBEsol and RPBE each relaxed it at 0 K within its space group, and searched its primitive cell for a lower electronic or magnetic state. Each keeps its own lattice. The main method is r²SCAN, whose lattice and moments any further method takes, with no such search. Spin–orbit coupling is left out unless it's named. The values are thermal means at 295 K over the interpolated bands' Fermi surface, of both spins. ρλ is the resistivity times the mean free path if every state has the same path, and at equal specularity and reflection a lower one usually means that walls and grain boundaries cost less. Its mean is that of the mean conductivity. The ballistic conductance is per area of the named plane. Sheets are counted in the double-zone scheme where the space group sticks bands together. A separate HSE06 run did search for a lower state, and the doubts give its result. These values have no lab check of their own.", "conventional_cell_by_method": {"r²SCAN": {"a_A": 4.0196, "c_A": 4.8519}, "PBEsol": {"a_A": 4.012, "c_A": 4.845}, "RPBE": {"a_A": 4.1214, "c_A": 4.9561}}, "primitive_cell_in_r²SCAN": {"vectors_A": [[4.0196, 0.0, 0.0], [-2.0098, 3.4811, 0.0], [0.0, 0.0, 4.8519]], "fractional_sites": [["Ni", 0.3333, 0.6667, 0.142], ["Ni", 0.6667, 0.3333, 0.858], ["Ga", 0.0, 0.0, 0.0], ["Ga", 0.3333, 0.6667, 0.6406], ["Ga", 0.6667, 0.3333, 0.3594]]}, "by_method": {"r²SCAN": {"rho_lambda_1e-16_ohm_m2": {"along a": 11.7, "along c": 18.5, "mean": 13.3}, "ballistic_conductance_1e15_S_m2": {"(0001)": 0.463, "(10-10)": 0.608, "(11-20)": 0.597, "(10-11)": 0.577, "mean over all planes": 0.564}, "area_of_both_spins_per_A2": 23.0, "mean_speed_1e5_m_s": 8.32, "states_per_eV_and_atom": 0.265}, "PBEsol": {"rho_lambda_1e-16_ohm_m2": {"along a": 11.3, "along c": 17.6, "mean": 12.9}, "ballistic_conductance_1e15_S_m2": {"(0001)": 0.479, "(10-10)": 0.626, "(11-20)": 0.614, "(10-11)": 0.597, "mean over all planes": 0.583}, "area_of_both_spins_per_A2": 23.8, "mean_speed_1e5_m_s": 7.91, "states_per_eV_and_atom": 0.287}, "RPBE": {"rho_lambda_1e-16_ohm_m2": {"along a": 12.0, "along c": 19.2, "mean": 13.7}, "ballistic_conductance_1e15_S_m2": {"(0001)": 0.437, "(10-10)": 0.587, "(11-20)": 0.574, "(10-11)": 0.56, "mean over all planes": 0.546}, "area_of_both_spins_per_A2": 22.2, "mean_speed_1e5_m_s": 7.51, "states_per_eV_and_atom": 0.306}, "r²SCAN with spin–orbit coupling": {"rho_lambda_1e-16_ohm_m2": {"along a": 11.7, "along c": 18.6, "mean": 13.3}, "ballistic_conductance_1e15_S_m2": {"(0001)": 0.461, "(10-10)": 0.608, "(11-20)": 0.597, "(10-11)": 0.577, "mean over all planes": 0.564}, "area_of_both_spins_per_A2": 23.0, "mean_speed_1e5_m_s": 8.3, "states_per_eV_and_atom": 0.266}, "LAK": {"rho_lambda_1e-16_ohm_m2": {"along a": 12.2, "along c": 20.0, "mean": 14.0}, "ballistic_conductance_1e15_S_m2": {"(0001)": 0.436, "(10-10)": 0.581, "(11-20)": 0.571, "(10-11)": 0.546, "mean over all planes": 0.535}, "area_of_both_spins_per_A2": 21.8, "mean_speed_1e5_m_s": 8.48, "states_per_eV_and_atom": 0.243}, "TASK": {"rho_lambda_1e-16_ohm_m2": {"along a": 11.8, "along c": 18.7, "mean": 13.5}, "ballistic_conductance_1e15_S_m2": {"(0001)": 0.459, "(10-10)": 0.601, "(11-20)": 0.59, "(10-11)": 0.569, "mean over all planes": 0.557}, "area_of_both_spins_per_A2": 22.7, "mean_speed_1e5_m_s": 8.89, "states_per_eV_and_atom": 0.245}, "HSE06": {"rho_lambda_1e-16_ohm_m2": {"along a": 11.2, "along c": 17.0, "mean": 12.6}, "ballistic_conductance_1e15_S_m2": {"(0001)": 0.495, "(10-10)": 0.636, "(11-20)": 0.622, "(10-11)": 0.607, "mean over all planes": 0.594}, "area_of_both_spins_per_A2": 24.2, "mean_speed_1e5_m_s": 10.3, "states_per_eV_and_atom": 0.22}}, "mean_rho_lambda": {"range_across_methods_as_percent_of_their_mean": 10.0, "over_copper's_in_the_same_functional": {"r²SCAN": 2.02, "PBEsol": 1.97, "RPBE": 1.99, "r²SCAN with spin–orbit coupling": 2.02, "LAK": 2.13, "TASK": 2.05, "HSE06": 1.92}}, "sheets_in_r²SCAN_at_0_K_with_at_least_1_percent_of_the_area": [{"copies": 1, "form": "open", "percent_of_the_area": 43.0, "mean_speed_1e5_m_s": 8.01}, {"copies": 1, "form": "open", "percent_of_the_area": 32.0, "mean_speed_1e5_m_s": 9.1}, {"copies": 1, "form": "closed, around holes", "percent_of_the_area": 19.0, "mean_speed_1e5_m_s": 9.73}, {"copies": 2, "form": "closed, around electrons", "percent_of_the_area": 6.5, "mean_speed_1e5_m_s": 2.12}], "percent_of_the_projected_states_within_0.1_eV_of_the_Fermi_level_in_r²SCAN": {"Ni s": 2, "Ni p": 3, "Ni d": 50, "Ga s": 7, "Ga p": 39, "Ga d": 1}, "notes_on_the_results": {"doubts": ["In HSE06 the program warned of a possible lower state, with a gap or unpaired spins, though true metals can get that warning too. A search of the primitive cell found none."]}, "run_times": ["r²SCAN relaxation of the crystal, with a search for lower electronic states, in the DFT code (5 atoms): 43 s on 32 vCPUs (AMD EPYC).", "PBEsol relaxation of the crystal, with a search for lower electronic states, in the DFT code (5 atoms): 169 s on 32 vCPUs (Intel Xeon).", "RPBE relaxation of the crystal, with a search for lower electronic states, in the DFT code (5 atoms): 31 s on 32 vCPUs (AMD EPYC).", "r²SCAN Fermi surface, in the DFT code (5 atoms): 17 s on 16 vCPUs (AMD EPYC 9755).", "PBEsol Fermi surface, in the DFT code (5 atoms): 9 s on 16 vCPUs (AMD EPYC).", "RPBE Fermi surface, in the DFT code (5 atoms): 11 s on 16 vCPUs (Intel Xeon 6975P-C).", "r²SCAN with spin–orbit coupling Fermi surface, in the DFT code (5 atoms): 19 s on 16 vCPUs (AMD EPYC 9R45).", "LAK Fermi surface, in the DFT code (5 atoms): 15 s on 16 vCPUs (Intel Xeon).", "TASK Fermi surface, in the DFT code (5 atoms): 23 s on 16 vCPUs (AMD EPYC).", "HSE06 Fermi surface, in the DFT code (5 atoms): 19 s on 16 vCPUs (AMD EPYC).", "HSE06 Fermi surface after a search for lower electronic states, in the DFT code (5 atoms): 163 s on 16 vCPUs (Intel Xeon 6975P-C)."]}